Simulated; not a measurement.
{"formula": "CeP2O7", "space_group": "P2_12_12_1", "property": "orbital make-up of the electronic states", "method": {"name": "r²SCAN, with Löwdin's projections of the states", "program": "our DFT code", "known_error": "In our tests on 61 crystals, our DFT code and VASP agreed within 0.05 eV on a centre and 1 point on a share nine times in ten, but another choice of orbitals often changes a share by 10 to 60% of itself, and typically moves a centre by 0.1 eV, or by 0.3 for an early metal's d and 0.7 for a metal's p."}, "notes": ["Our DFT code projects the states on free atoms' orbitals, made orthogonal by Löwdin's method, and our own script averages over energy, so counts and shares are approximate.", "A shell's centre is the mean energy of the middle 80% of its filled states, over all its element's atoms, and its marks are the means around their 10% and 90% points. Its count includes its share of the bonds, so a formally empty shell has one too.", "What a shell has below the lowest energy that is counted, as in the 2s bands of N, O and F, is left out, so its count can be short.", "Energies are from the valence-band top, and states are counted down to −12 eV. A shell may have gaps between its marks, so its centre is a mean and needn't be a level. Weight in a distant band can pull a mark far out, and the centre too.", "The shares of the highest filled and the lowest empty state are means over any states that are degenerate with them. Those within 0.3 eV can differ, since a flatter band nearby can outweigh that state.", "The rest of the states lies in shells that aren't named, such as most elements' outer s, or in no orbital, as between the atoms. Most metals' empty p shells aren't projected on, so their neighbours' counts and shares take in part of that weight.", "The d shell of Ce is wide enough to take in part of the neighbours' states, so its weight in the filled states can be too high.", "These states are calculated without spin–orbit coupling, which would split Ce 4f.", "The remaining notes are on the crystal's structure and ground state.", "The gap in r²SCAN is typically 20 to 30% too narrow, by our tests."], "structure": {"cell": {"a": 8.578, "b": 8.737, "c": 8.813}, "sites": [["Ce", "4a", 0.2398, 0.2444, 0.2273], ["P", "4a", 0.1494, 0.356, 0.8327], ["P", "4a", 0.1548, 0.8423, 0.1304], ["O", "4a", 0.0096, 0.7675, 0.1947], ["O", "4a", 0.027, 0.8478, 0.6626], ["O", "4a", 0.1567, 0.0133, 0.1594], ["O", "4a", 0.1807, 0.8045, 0.9642], ["O", "4a", 0.1961, 0.2228, 0.7175], ["O", "4a", 0.2089, 0.5067, 0.7699], ["O", "4a", 0.221, 0.3184, 0.9855]], "relaxed_in": "r²SCAN", "starting_structure": "a guess, made by putting other elements into another crystal's structure, and relaxing or resizing it with learned potentials"}, "values": {"filled_shells": {"Ce 5d": {"electrons_per_atom": 1.3, "centre_eV": -3.57, "lower_mark_eV": -6.5, "upper_mark_eV": -0.9}, "Ce 4f": {"electrons_per_atom": 0.8, "centre_eV": -1.63, "lower_mark_eV": -4.5, "upper_mark_eV": -0.3}, "P 3p": {"electrons_per_atom": 1.0, "centre_eV": -4.84, "lower_mark_eV": -8.7, "upper_mark_eV": -2.2}, "O 2p": {"electrons_per_atom": 4.9, "centre_eV": -2.4, "lower_mark_eV": -5.9, "upper_mark_eV": -0.3}}, "shares_within_0.3_eV_of_the_valence_band_top_percent": {"O 2p": 95, "Ce 4f": 3, "Ce 5d": 1, "the rest": 1}, "shares_within_0.3_eV_of_the_conduction_band_bottom_percent": {"Ce 4f": 96, "O 2p": 3, "the rest": 1}, "shares_of_the_highest_filled_state_percent": {"O 2p": 96, "Ce 4f": 2, "the rest": 1}, "shares_of_the_lowest_empty_state_percent": {"Ce 4f": 99}}, "ground_state": {"method": "r²SCAN", "program": "our DFT code", "energy_above_hull_meV_per_atom": 0, "magnetic_order": "none"}, "notes_on_the_results": {"notes": ["The remaining notes are on the crystal's structure and ground state.", "The crystal's relaxation began in space group P1 with 40 atoms in the primitive cell, and ended within 0.03 Å of the higher symmetry of space group P2_12_12_1."]}, "run_times": {"this_property": ["Our DFT code, r²SCAN single point with density of states (40 atoms, 3×3×3 k-mesh, 7×7×7 k-mesh for the density of states): 11 min on 16 vCPUs (Intel Xeon)."]}}